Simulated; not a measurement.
{"series": "Adsorption of NH2 on monoclinic ZrO₂(-111)", "what_changes": "how the surface is ended", "about": "These values are gathered from the members' own records, and the series may have further members that aren't given here. A pair of members is compared in the methods that have both. The methods disagree on it if two put it in opposite orders, each by more than any stated margin, and it's otherwise too close to tell if one is within that margin. Signs are counted likewise. A percentage is null where the mean size is within the margin. Agreement between methods doesn't show that they're right.", "quantities": [{"quantity": "adsorption energy, in eV", "methods_and_checks": ["Plane-wave PAW DFT, with one adsorbate in a periodic slab's cell. A learned potential proposed the poses, r²SCAN+rVV10 relaxed the best, and the other functionals took its lowest structure, which they relaxed again on metals and left as it was elsewhere, so another form may be lower in them. Each value is for the lowest structure found in which the adsorbate stays whole, counted from the clean slab and the free adsorbate, and is negative for binding. A member that reacted in every start, or in effect in its lowest structure, is missing. Reactions weren't searched for and no barrier was calculated, so a member with no remark on a lower product may be only metastable too. Members can also differ in their cell, as each one's coverage shows, and unlike surfaces in their slab's thickness and in how fully they're ended."], "members": [{"member": "bare monoclinic ZrO₂(-111)", "note": "0.8 per nm²; N bonded to the surface's Zr at 2.31 Å, hydrogen-bonded; its class is unchecked against measurements", "r²SCAN+rVV10": -1.25, "rev-vdW-DF2": -1.24, "RPBE-D3": -1.08, "HSE06-D3": -1.17, "ωB97M-V": -1.18}, {"member": "fluorinated monoclinic ZrO₂(-111), with 18.0 F per nm²", "note": "0.8 per nm²; N bonded to the surface's Zr at 2.38 Å; counted from a metastable form of the clean slab; its class is unchecked against measurements", "r²SCAN+rVV10": -1.11, "rev-vdW-DF2": -0.98, "RPBE-D3": -0.75, "HSE06-D3": -1.06, "ωB97M-V": -1.11}, {"member": "hydroxylated monoclinic ZrO₂(-111), with 4.5 bridging OH per nm²", "note": "0.8 per nm²; N bonded to the surface's Zr at 2.35 Å, hydrogen-bonded; its class is unchecked against measurements", "r²SCAN+rVV10": -1.07, "rev-vdW-DF2": -1.07, "RPBE-D3": -0.94, "HSE06-D3": -1.0, "ωB97M-V": -0.99}, {"member": "hydroxylated monoclinic ZrO₂(-111), with 2.3 terminal OH, 2.3 bridging OH and 2.3 H₂O per nm²", "note": "0.8 per nm²; N bonded to the surface's Zr at 2.34 Å; its class is unchecked against measurements", "r²SCAN+rVV10": -1.08, "rev-vdW-DF2": -1.07, "RPBE-D3": -0.94, "HSE06-D3": -1.01, "ωB97M-V": -1.0}], "agreement": {"margin": 0.05, "all methods": {"on_each_member's_sign": {"agree": 4, "disagree": 0}, "on_each_pair's_order": {"agree": 3, "disagree": 2, "too_close_to_tell": 1}}, "rev-vdW-DF2 against r²SCAN+rVV10": {"on_each_member's_sign": {"agree": 4, "disagree": 0}, "on_each_pair's_order": {"agree": 3, "disagree": 0, "too_close_to_tell": 3}, "mean_difference": 0.0375, "mean_absolute_difference_as_percent_of_the_mean_size": 3.3, "mean_absolute_difference_in_changes_between_members_as_percent_of_their_mean_size": 68.4}, "RPBE-D3 against r²SCAN+rVV10": {"on_each_member's_sign": {"agree": 4, "disagree": 0}, "on_each_pair's_order": {"agree": 3, "disagree": 0, "too_close_to_tell": 3}, "mean_difference": 0.2, "mean_absolute_difference_as_percent_of_the_mean_size": 17.7, "mean_absolute_difference_in_changes_between_members_as_percent_of_their_mean_size": 126.3}, "HSE06-D3 against r²SCAN+rVV10": {"on_each_member's_sign": {"agree": 4, "disagree": 0}, "on_each_pair's_order": {"agree": 3, "disagree": 0, "too_close_to_tell": 3}, "mean_difference": 0.0675, "mean_absolute_difference_as_percent_of_the_mean_size": 6.0, "mean_absolute_difference_in_changes_between_members_as_percent_of_their_mean_size": 15.8}, "ωB97M-V against r²SCAN+rVV10": {"on_each_member's_sign": {"agree": 4, "disagree": 0}, "on_each_pair's_order": {"agree": 3, "disagree": 0, "too_close_to_tell": 3}, "mean_difference": 0.0575, "mean_absolute_difference_as_percent_of_the_mean_size": 5.1, "mean_absolute_difference_in_changes_between_members_as_percent_of_their_mean_size": 43.9}}}]}